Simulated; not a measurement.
{"formula": "Ba2VS3F2", "space_group": "Pnma", "property": "Bader charges", "method": {"name": "r²SCAN, with Bader's analysis of the density", "program": "our DFT code", "known_error": "In our tests on over 100 crystals, our DFT code's and VASP's mean charges of an element differed by 0.01 e in the median, and by about 0.3 e at most, in perchlorates, where our DFT code's match a calculation with all the electrons."}, "notes": ["Sites are numbered by element in the order of the structure's list, and are given only where an element's atoms differ by 0.05 e or more.", "A Bader charge is not an oxidation state: in a salt it's usually smaller, and in an alloy it also counts how the atoms share the space.", "Our own script averages the atoms' charges, and gives any maximum of the density on a bond between two like atoms of a non-metal or metalloid to those atoms.", "The remaining notes are on the crystal's structure and ground state.", "r²SCAN can choose the wrong magnetic order, or give one to a crystal that really has none."], "caution": "The crystal's structure or ground state is in some doubt; see the notes after the results.", "values": {"mean_charges_e": {"Ba": 1.63, "V": 1.59, "S": -1.04, "F": -0.86}, "charges_of_unlike_sites_e": {"S1": -1.0, "S2": -1.06}, "mean_basin_volumes_Å3": {"Ba": 24.5, "V": 10.8, "S": 31.7, "F": 14.7}}, "structure": {"cell": {"a": 6.168, "b": 18.707, "c": 6.394}, "sites": [["Ba", "8d", 0.2489, 0.0784, 0.0027], ["V", "4c", 0.3369, 0.25, 0.4053], ["S", "4c", 0.2089, 0.25, 0.0739], ["S", "8d", 0.2494, 0.1446, 0.5198], ["F", "8d", -0.0002, 0.4999, 0.749]], "relaxed_in": "r²SCAN", "starting_structure": "a guess, made by putting other elements into another crystal's structure, and relaxing or resizing it with learned potentials"}, "ground_state": {"method": "r²SCAN", "program": "our DFT code", "energy_above_hull_meV_per_atom": 0, "magnetic_order": "ferromagnetic", "kind_of_order_is_decided_in_this_method": false}, "notes_on_the_results": {"notes": ["The remaining notes are on the crystal's structure and ground state.", "The magnetic order is undecided, since the lowest states are too close to rank with confidence.", "Without a U, the gap in r²SCAN of a compound with moments on an open d shell can be several times too narrow."]}, "run_times": {"this_property": ["Our DFT code, r²SCAN single point with Bader charges (32 atoms, 50 k-points, spin-polarised): 72 s on 16 vCPUs (AMD EPYC)."]}}